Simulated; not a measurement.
{"formula": "NaGd(NH2)4", "space_group": "C2/c", "property": "refractive index and optical absorption", "method": {"name": "r²SCAN by independent particles, moved to HSE06's gap, without excitons, local fields, phonons or spin–orbit coupling", "program": "dft", "known_error": "We have no test on magnets, and in our tests on 54 other crystals with direct gaps over 1.2 eV, it missed the refractive index measured below the gap by 3% on average."}, "notes": ["In a magnet one shift for all transitions is crude, and those within an ion's own shell, which colour many such crystals, are missing. r²SCAN misplaces the f levels of Gd, so the transitions from or to them are unreliable.", "The remaining notes are on the crystal's structure and ground state.", "The gap in r²SCAN is typically 20 to 30% too narrow, by our tests.", "r²SCAN can choose the wrong magnetic order, or give one to a crystal that really has none."], "structure": {"cell": {"a": 7.074, "b": 15.549, "c": 6.017, "beta": 123.45}, "sites": [["Na", "4e", 0, 0.0446, 0.25], ["Gd", "4e", 0, 0.816, 0.25], ["N", "8f", 0.2331, 0.0755, 0.7394], ["N", "8f", 0.2477, 0.3052, 0.7679], ["H", "8f", 0.1286, 0.3507, 0.6547], ["H", "8f", 0.1598, 0.4537, 0.0813], ["H", "8f", 0.1615, 0.4069, 0.3183], ["H", "8f", 0.1898, 0.2137, 0.3415]], "relaxed_in": "r²SCAN", "starting_structure": "a guess, made by putting other elements into another crystal's structure, and relaxing or resizing it with learned potentials"}, "values": {"refractive_index_at_long_wavelengths": 1.69, "electronic_permittivity": 2.87, "refractive_index_at_589_nm": 1.72, "refractive_index_at_589_nm_by_polarisation": {"at 9° from c": 1.69, "nearly perpendicular to the bc plane": 1.74, "along b": 1.74}, "birefringence_at_long_wavelengths": 0.037, "birefringence_at_589_nm": 0.045, "abbe_number": 33, "onset_of_direct_absorption_at_1_per_μm_eV": 4.47, "onset_above_band_gap_eV": 0.18, "onset_of_direct_absorption_at_10_per_μm_eV": 5.24, "direct_absorption_at_589_nm_per_μm": 0, "efficiency_of_an_ideal_solar_cell_0.5_μm_thick_by_direct_absorption_percent": 0.0}, "ground_state": {"method": "r²SCAN", "program": "dft", "energy_above_hull_meV_per_atom": 0, "magnetic_order": "antiferromagnetic"}, "notes_on_the_results": {"notes": ["Every transition is moved up by 0.93 eV, which makes the least direct gap 4.40 eV, as in HSE06. The band gap in HSE06 is 4.30 eV, and without phonons nothing is absorbed between the two.", "The transition across r²SCAN's least direct gap, at Γ, is forbidden or nearly so: its Kane energy 2|p|²/m is under 0.01 eV. The first transition at that point whose mean Kane energy is 1 eV or more lies 0.04 eV higher.", "Some polarisation reaches 1 per μm at 4.44 eV, and at 4.72 eV all of them do, a spread of 0.28 eV. The first polarisation lies along b and the last at 27° from a, 90° apart.", "Up to 11 eV, the mean ε₂, smoothed by 0.1 eV, has peaks of 2.1 at 6.4 eV and 2.2 at 7.9 eV.", "The onsets share the error of HSE06's gap. In our tests on crystals other than halides to which it gave 4 to 6 eV, HSE06 missed 14 measured band gaps by 0.4 eV on average, nearly always too narrow, and 28 edges of absorption by as much, either way."]}, "run_times": {"this_property": ["HSE06 single point with band energies (28 atoms, 20 k-points, bands at 4 k-points, spin-polarised): 38 s on 16 vCPUs (AMD EPYC).", "r²SCAN single point with independent-particle optics (28 atoms, 144 k-points, 72-point k-mesh for the optics, 147 bands, k·p interpolation between the k-points, spin-polarised): 93 s on 16 vCPUs (AMD EPYC).", "r²SCAN single point with independent-particle optics (28 atoms, 144 k-points, 1 k-point for the optics, 64 empty bands, spin-polarised): 55 s on 16 vCPUs (AMD EPYC).", "Together these used 50 vCPU-minutes."]}}